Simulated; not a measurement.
{"property": "cleavage with guests", "host": "CoSi2", "host_structure": "fluorite-type", "plane": "(1 1 1)", "guest": "Al on Co sites", "coverage": "2.05 per nm², which is 1 in 4 of the plane's own cells", "series": ["The cleavage of fluorite-type CoSi2 on (1 1 1), with guests on Co sites, 1 in 4 cells", "The cleavage of fluorite-type CoSi2 on (1 1 1), with Al on Co sites"], "definition": "The guests lie in an ordered sheet at the cut. The work of separation is the energy to part the crystal at a cut, per unit area, and so is the sum of the two new faces' energies. The rigid one moves the two sides apart with no atom relaxed, and the traction is its slope with the opening. The relaxed work's change for each guest is the guest's energy on the new face less that in the crystal, which is the segregation energy in Rice and Wang's theory of embrittlement. A negative one weakens the crystal. The number of guests is fixed, as in a fast fracture, and every cell is neutral. The relaxed work takes them from their lowest form in the crystal to their lowest on a face, and the rigid one parts the crystal as it has relaxed around them. The rigid values are those of one cut. The cut one layer further along, or one that leaves the guests on the other half, can be weaker. Other defects of the same atoms in the crystal, such as an interstitial guest beside a vacancy, weren't searched, and may be lower. The z axis is the plane's normal, so a slab's upper face is (1 1 1).", "method": "r²SCAN in VASP 6.6.1 (a patched build), on 48 sites that are 12.3 Å thick, in a cell of 7.51 × 7.51 Å at 60°, with about 12.5 Å of vacuum once they're apart. The learned potential PET-MAD ranked the plane's cuts, of which r²SCAN's lowest was taken, and searched the clean faces for a reconstruction in this cell. It then relaxed the guest from the faces' outermost Co sites, and from each sort of Co site in the crystal, in 22 relaxations. r²SCAN relaxed the lowest forms, and every value and structure here is DFT's. In the crystal the plane's lattice and the cell's lean were held, and its height relaxed on the coarser mesh, so the traction at no opening isn't quite zero. The guest was given no moment of its own in its relaxations. In the guest's relaxations, the host's own atoms were given moments only on a face whose clean form has some. Proposed forms in which a layer peels off were left out, since in a metastable crystal they begin another phase. So were clean faces on which the search's heat or hard shakes had put an atom on another element's site, or sunk one metal below another, which takes diffusion. The slab's middle, with 16 of its atoms, was held as in the crystal. The rest was relaxed on 12 k-points, and the energy is on 36 k-points, with Methfessel–Paxton smearing of 0.2 eV and, where its faces differ, a dipole correction. A relaxation had that only if the slab has a gap and its two vacuum levels differ by over 1 eV. The closed cell has the same points in the plane, and its cut was opened by lengthening its third vector, with fewer points along that as it opens, which can move the curve's tail by up to 3% of the work. All values are from plane waves to 600 eV and the PAW datasets Co_sv_GW, Si and Al. Stresses were corrected for the basis's Pulay stress. Moments, parallel on each face, were tried on any d elements among the atoms that lose bonds. A magnetic state is given if it's over 4 meV lower, so where moments are just setting in, a traction can be too high by a few per cent of the peak. PBEsol, RPBE and r²SCAN+rVV10 repeated the key energies, and the traction at r²SCAN's peak, as single points on its structures, strained to their own lattices, but for r²SCAN+rVV10, which is on r²SCAN's. The other functionals had the starting moments of r²SCAN's magnetic states, and tried no others. Bader's charges are from critic2. Neighbours are listed out to 2.81 Å, or to 1.22 times the nearest one's distance if that is more, and gaps are those on the k-mesh. There is no spin–orbit coupling, zero-point motion or temperature.", "known_errors": "Values of this sort haven't been checked against measurements. In a few tests, a finer k-mesh, a thicker slab or single points in a second code, our DFT code, moved a guest's change in the relaxed work by about 0.01 eV, or under 1% of its cell's work. A harder search of 9 random cases moved none by over 0.01 eV. Those forms are included, but a face, or a guest on a site, may have a lower one too. The changes in the rigid work and the traction depend far more on the guest's form, and on how it lies to the cut: with N in AlN, two equally low forms give the first as 0.0 and −1.0 eV. ", "agreement_on_that_change": "The methods agree on the sign. They span 0.24 eV, or 20% of their mean size.", "change_in_the_rigid_work_eV_per_guest": {"r2SCAN": -0.68, "PBEsol": -0.66, "RPBE": -0.59, "r2SCAN+rVV10": -0.73}, "change_in_the_peak_traction_percent": {"r2SCAN": -3.5, "PBEsol": -2.3, "RPBE": -2.0, "r2SCAN+rVV10": -3.7}, "agreement_on_the_traction's_change": "The methods agree on the sign. They span 1.7 percentage points, or 59% of their mean size.", "relaxed_work_of_separation_J_per_m2": {"with_guests": {"r2SCAN": 2.96, "PBEsol": 3.04, "RPBE": 2.3, "r2SCAN+rVV10": 3.42}, "clean": {"r2SCAN": 3.36, "PBEsol": 3.42, "RPBE": 2.63, "r2SCAN+rVV10": 3.84}}, "peak_traction_GPa": {"with_guests": {"r2SCAN": 29.7, "PBEsol": 28.5, "RPBE": 24.7, "r2SCAN+rVV10": 30.6}, "clean": {"r2SCAN": 30.7, "PBEsol": 29.2, "RPBE": 25.2, "r2SCAN+rVV10": 31.8}}, "cut": {"bonds_broken_in_the_cell": "8 Co–Si of 2.30 Å, 12 Si–Si of 2.66 Å", "outermost_atoms": "4 Si on both faces", "gap_between_its_atomic_planes_ang": 1.53}, "perfect_crystal_r2SCAN": {"space_group": "Fm-3m (225)", "conventional_cell_to_which_the_indices_refer": {"a_ang": 5.313}, "atoms": [{"element": "Si", "neighbours_ang": "4 Co at 2.300, 6 Si at 2.656", "bader_charge_e": 0.61}, {"element": "Co", "neighbours_ang": "8 Si at 2.300", "bader_charge_e": -1.22}]}, "guest_in_the_crystal_r2SCAN": {"distance_from_the_cut's_middle_ang": 1.61, "neighbours_ang": "6 Si at 2.478, 2 Si at 2.507", "bader_charge_e": 1.79, "expansion_along_the_normal_ang": 0.13, "starts_on_the_coarser_mesh": [{"start": "one of the search's", "ended": "as the one given"}], "structure": {"cell_ang": [[7.513, 0.0, 0.0], [3.757, 6.507, 0.0], [-3.757, -2.169, 12.402]], "atoms_ang": ["Si 0.000 0.000 0.956", "Co 1.882 1.086 1.562", "Si -1.888 -1.090 2.363", "Si 1.880 1.085 3.885", "Co 3.757 2.169 4.651", "Si 0.000 0.000 5.415", "Si 3.757 2.169 6.945", "Co 5.632 3.251 7.740", "Si 1.864 1.076 8.490", "Si 5.500 3.175 9.997", "Si 3.757 2.169 11.677", "Si 1.864 3.262 0.811", "Co 3.757 4.334 1.562", "Si 0.000 2.181 2.363", "Si 3.757 4.336 3.885", "Co 5.635 5.422 4.651", "Si 1.880 3.253 5.416", "Si 5.625 5.428 6.939", "Co 7.513 6.511 7.740", "Si 3.757 4.355 8.490", "Si 7.513 6.663 9.997", "Co 9.392 7.591 10.852", "Si 5.500 5.501 11.707", "Si 3.757 -0.017 0.811", "Co 5.632 1.086 1.562", "Si 1.888 -1.090 2.363", "Si 5.634 1.085 3.885", "Co 7.513 2.169 4.651", "Si 3.757 0.001 5.416", "Si 7.513 2.157 6.939", "Co 9.395 3.251 7.740", "Si 5.650 1.076 8.490", "Si 9.527 3.175 9.997", "Co 11.270 4.338 10.852", "Si 7.513 2.012 11.707", "Si 5.650 3.262 0.811", "Co 7.513 4.338 1.562", "Si 3.757 2.169 2.356", "Si 7.513 4.338 3.887", "Co 9.392 5.422 4.651", "Si 5.634 3.253 5.416", "Si 9.402 5.428 6.939", "Co 11.270 6.507 7.739", "Si 7.513 4.338 8.346", "Si 11.270 6.507 10.027", "Co 13.148 7.591 10.852", "Si 9.527 5.501 11.707", "Al 7.513 4.338 10.852"]}}, "guest_on_a_face_r2SCAN": {"face": "upper", "height_over_the_host's_outermost_atom_ang": -0.07, "neighbours_ang": "3 Si at 2.411, 3 Si at 2.653", "bader_charge_e": 1.66, "work_function_eV": {"upper_face": 4.57, "lower_face": 5.24}, "starts_on_the_coarser_mesh": [{"start": "one of the search's", "ended": "as the one given"}], "structure": {"cell_ang": [[7.513, 0.0, 0.0], [3.757, 6.507, 0.0], [0.0, 0.0, 23.2]], "atoms_ang": ["Si 0.001 -0.001 6.393", "Co 1.880 1.084 7.031", "Si -1.879 -1.086 7.793", "Si 1.876 1.082 9.331", "Co 3.757 2.168 10.084", "Si 0.001 -0.001 10.851", "Si 3.757 2.168 12.385", "Co 5.636 3.253 13.151", "Si 1.886 1.088 13.892", "Si 5.607 3.236 15.420", "Si 3.757 2.168 16.783", "Si 1.877 3.254 6.388", "Co 3.757 4.336 7.031", "Si 0.001 2.170 7.793", "Si 3.757 4.341 9.331", "Co 5.636 5.422 10.084", "Si 1.879 3.253 10.851", "Si 5.636 5.422 12.385", "Co 7.514 6.506 13.151", "Si 3.757 4.329 13.892", "Si 7.514 6.539 15.420", "Co 9.387 7.593 16.202", "Si 5.427 5.542 16.965", "Si 3.757 -0.003 6.388", "Co 5.635 1.084 7.031", "Si 1.880 -1.086 7.793", "Si 5.639 1.082 9.331", "Co 7.514 2.168 10.084", "Si 3.757 -0.001 10.851", "Si 7.514 2.168 12.385", "Co 9.392 3.253 13.151", "Si 5.629 1.088 13.892", "Si 9.421 3.236 15.420", "Co 11.271 4.331 16.202", "Si 7.514 1.927 16.965", "Si 5.637 3.254 6.388", "Co 7.514 4.337 7.035", "Si 3.757 2.168 7.795", "Si 7.514 4.337 9.339", "Co 9.392 5.422 10.084", "Si 5.636 3.253 10.851", "Si 9.392 5.422 12.385", "Co 11.271 6.506 13.151", "Si 7.514 4.337 13.904", "Si 11.271 6.506 15.372", "Co 13.154 7.593 16.202", "Si 9.601 5.542 16.965", "Al 7.514 4.337 16.898"]}}, "clean_slab_r2SCAN": {"work_function_eV": 5.18, "largest_move_from_the_crystal's_sites_ang": 0.13}, "rigid_opening_with_guests_r2SCAN": {"columns": ["opening_ang", "energy_J_per_m2", "traction_GPa"], "rows": ["0 | 0.0 | 0.25", "0.25 | 0.389 | 25.8", "0.45 | 0.956 | 29.7", "0.65 | 1.533 | 27.3", "0.9 | 2.135 | 20.6", "1.4 | 2.796 | 7.06", "2.2 | 3.076 | 2.07", "apart | 3.259 | –"]}, "rigid_opening_clean_r2SCAN": {"columns": ["opening_ang", "energy_J_per_m2", "traction_GPa"], "rows": ["0 | 0.0 | 0.26", "0.25 | 0.413 | 27.4", "0.45 | 1.008 | 30.7", "0.65 | 1.592 | 27.8", "0.9 | 2.206 | 21.7", "1.4 | 2.965 | 8.74", "2.2 | 3.303 | 2.13", "apart | 3.483 | –"]}, "run_times": ["r²SCAN relaxation of the crystal, in VASP (3 atoms): 308 s on 16 vCPUs (AMD EPYC).", "a search of cuts and their faces on the learned potential PET-MAD (12 atoms): 137 s on 16 vCPUs (AMD EPYC).", "r²SCAN relaxation of a slab, in VASP (12 atoms): 351 s on 16 vCPUs (AMD EPYC).", "r²SCAN trial of moments, in VASP (12 atoms): 298 s on 16 vCPUs (AMD EPYC).", "r²SCAN relaxation of a slab, from a shake, in VASP (12 atoms): 1,042 s on 16 vCPUs (AMD EPYC).", "a search of faces in a wider cell on the learned potential PET-MAD (48 atoms): 254 s on 16 vCPUs (Intel Xeon).", "r²SCAN relaxation of a slab, in VASP, 2 runs (48 atoms): 538 to 2,517 s each on 32 vCPUs (AMD EPYC, Intel Xeon).", "r²SCAN trial of moments, in VASP (48 atoms): 1,519 s on 32 vCPUs (AMD EPYC).", "r²SCAN relaxation of a slab, from a shake, in VASP (48 atoms): 2,928 s on 32 vCPUs (AMD EPYC).", "a search of a guest's sites on the learned potential PET-MAD (48 atoms): 113 s on 16 vCPUs (AMD EPYC).", "r²SCAN single point of the closed cell, in VASP, 3 runs (48 atoms): 535 to 1,560 s each on 32 vCPUs (AMD EPYC, Intel Xeon).", "r²SCAN single point of a slab, in VASP, 4 runs (48 atoms): 1,134 to 3,341 s each on 32 vCPUs (AMD EPYC).", "r²SCAN single point of a partly opened cut, in VASP, 12 runs (48 atoms): 600 to 1,530 s each on 32 vCPUs (AMD EPYC, Intel Xeon).", "PBEsol relaxation of the crystal, in VASP (3 atoms): 21 s on 16 vCPUs (AMD EPYC).", "PBEsol single point of the closed cell, in VASP, 2 runs (48 atoms): 426 to 695 s each on 32 vCPUs (AMD EPYC, Intel Xeon).", "PBEsol single point of a slab, in VASP, 4 runs (48 atoms): 589 to 840 s each on 32 vCPUs (AMD EPYC, Intel Xeon).", "PBEsol single point of a partly opened cut, in VASP, 2 runs (48 atoms): 433 to 688 s each on 32 vCPUs (AMD EPYC).", "RPBE relaxation of the crystal, in VASP (3 atoms): 29 s on 16 vCPUs (AMD EPYC).", "RPBE single point of the closed cell, in VASP, 2 runs (48 atoms): 600 to 679 s each on 32 vCPUs (AMD EPYC).", "RPBE single point of a slab, in VASP, 4 runs (48 atoms): 578 to 1,467 s each on 32 vCPUs (AMD EPYC, Intel Xeon).", "RPBE single point of a partly opened cut, in VASP, 2 runs (48 atoms): 501 to 568 s each on 32 vCPUs (AMD EPYC).", "r²SCAN+rVV10 single point of the closed cell, in VASP, 2 runs (48 atoms): 875 to 1,139 s each on 32 vCPUs (AMD EPYC).", "r²SCAN+rVV10 single point of a slab, in VASP, 4 runs (48 atoms): 1,374 to 2,057 s each on 32 vCPUs (AMD EPYC, Intel Xeon).", "r²SCAN+rVV10 single point of a partly opened cut, in VASP, 2 runs (48 atoms): 935 to 1,111 s each on 32 vCPUs (AMD EPYC).", "r²SCAN relaxation of the crystal with its guest, in VASP (48 atoms): 2,209 s on 32 vCPUs (AMD EPYC)."]}